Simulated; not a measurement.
{"property": "ideal shear strength", "host": "Pd2Al3", "host_structure": "D5₁₃", "load": "shear on (1 0 -1 1) along [-1 2 -1 0]", "series": ["Ideal strengths of D5₁₃ Pd2Al3", "The ideal strength of D5₁₃ crystals in shear on (1 0 -1 1) along [-1 2 -1 0]"], "definition": "The crystal's (1 0 -1 1) planes, whose normal is z, are sheared evenly towards [-1 2 -1 0], which is x, with its atoms and the other five stresses relaxed. The ideal strength is the first peak of the true stress against the engineering strain, along a path that keeps the cell's periodicity and the symmetry that the load leaves. It is an upper bound for a crystal with no defects, and real ones usually fail far below it.", "method": "r²SCAN, PBEsol and RPBE each relaxed the crystal and followed its own path, in VASP 6.6.1 (a patched build), in a cell of 5 atoms with 1,152 k-points and Methfessel–Paxton smearing of 0.2 eV. All values are from plane waves to 600 eV and the PAW datasets Pd_sv_GW and Al. Stresses were corrected for the basis's Pulay stress. An optimiser of ours relaxed whatever the load's symmetry leaves free, until what was left should change the stress by about 1% or 0.02 GPa, though a point, even the peak, can be some 6% high where the crystal is about to give way. The highest point was then nudged, within that symmetry, and relaxed again more tightly. A fall of under 2% or 0.12 GPa isn't counted as a peak. The peak is the highest calculated point, so its strain can be off by half a step, and its stress can be about 2% low. The runs had no spin, and at the highest stress a start from parallel moments found no lower state. r²SCAN's path was tested near its highest stress, and further back if it was unstable there. The test took the phonons by finite displacements (Phonopy), at the 4 wavevectors of a supercell of 20 atoms with 128 k-points, and long waves in every direction from the elastic constants under that stress. It misses instabilities at other wavevectors, and any that has healed by that strain. Wavevectors are in the conventional cell's reciprocal vectors. There is no spin–orbit coupling, zero-point motion or temperature.", "known_errors": "On the cases calculated so far, the main method missed its check against published measurements, most of them taken from abstracts or at second hand: a crystal's lowest limit in shear differed from the stress at an indenter's first pop-in by 38% (1.9 GPa) at the median of 22 crystals, and was the higher in 12, and the order was right in 83% of the pairs whose measurements differ by over 30%. In a sample of cases, a finer k-mesh with less smearing moved most peaks by under 1%, but several metals' by up to 7%. Where a curve pauses, the mesh can also decide whether that pause counts as the first peak, and so change the value severalfold. Single points in a second code, our DFT code, on the same structures gave most peak stresses within 2%, and all over 1 GPa within 6%. A metal's first slope is less certain than its peak. ", "peak_stress_GPa": {"r2SCAN": 14.1, "PBEsol": 12.9, "RPBE": 11.1}, "agreement": "The methods span 3 GPa, or 24% of their mean size.", "strain_at_the_peak_percent": {"r2SCAN": 25.7, "PBEsol": 24.5, "RPBE": 24.5}, "how_the_path_ends": {"r2SCAN, PBEsol and RPBE": "The stress passes through a smooth peak."}, "earlier_instability": "In r²SCAN the path becomes unstable at about 22.5% strain and 13.6 GPa, which is 96% of its highest stress, by a long elastic wave that runs along about (-0.9, -0.1, 0.4) in x, y and z and moves the atoms along (-0.5, 0.3, -0.8). Beyond that the crystal would leave this path. It may fail there, or turn into a less symmetric form that carries more, which wasn't followed.", "peak_stress_over_modulus_under_this_load_r2SCAN": 0.178, "unstrained_crystal": {"space_group": "P-3m1 (164)", "conventional_cell_to_which_the_indices_refer": {"r2SCAN": {"a_ang": 4.214, "c_ang": 5.16, "gamma": 120.0}, "PBEsol": {"a_ang": 4.207, "c_ang": 5.151, "gamma": 120.0}, "RPBE": {"a_ang": 4.275, "c_ang": 5.236, "gamma": 120.0}}, "modulus_under_this_load_from_the_elastic_constants_r2SCAN_GPa": 79, "the_same_from_a_parabola_through_the_path's_first_three_points_r2SCAN_GPa": 80, "structure_r2SCAN": {"cell_ang": [[-2.107, -2.107, 2.98], [4.214, 0.0, 0.0], [0.0, 4.213, 2.98]], "atoms_ang": ["Pd 2.107 -0.040 1.462", "Pd 0.000 2.146 4.498", "Al 0.000 0.000 0.000", "Al 2.107 2.018 2.917", "Al 0.000 0.088 3.042"]}}, "path_r2SCAN": {"columns": ["strain_percent", "stress_GPa", "energy_meV_per_atom", "volume_change_percent", "strain_along_z_percent", "the_Pd–Al_bond_that_stretches_most_ang"], "rows": ["0.0 | 0.0 | 0.0 | 0.0 | 0.0 | 2.565", "1.4 | 1.11 | 0.8 | 0.0 | 0.0 | 2.579", "3.5 | 2.74 | 4.8 | 0.1 | 0.0 | 2.602", "7.0 | 5.24 | 18.6 | 0.2 | 0.0 | 2.643", "10.5 | 7.63 | 40.8 | 0.5 | 0.0 | 2.688", "14.0 | 9.77 | 70.8 | 0.8 | 0.0 | 2.735", "17.5 | 11.6 | 107.2 | 1.3 | 0.0 | 2.787", "21.0 | 13.2 | 148.9 | 1.8 | 0.1 | 2.839", "24.5 | 14.1 | 194.0 | 2.5 | 0.1 | 2.899", "25.7 | 14.1 | 208.9 | 2.8 | 0.0 | 2.925", "28.0 | 13.9 | 237.2 | 3.4 | -0.3 | 2.974", "31.5 | 13.8 | 279.8 | 4.3 | -0.5 | 3.053"]}, "tests_of_stability_r2SCAN": {"columns": ["strain_percent", "lowest_phonon", "stiffness_of_the_softest_long_wave_GPa"], "rows": ["14.0 | 2.52 THz at q = (0.5, -0.5, 0.5) | 24.4", "21.0 | 1.50 THz at q = (0.5, -0.5, 0.5) | 9.6", "24.5 | 0.81i THz at q = (0.5, 0, 0) | -12.9"]}, "path_PBEsol_strain_percent_and_stress_GPa": "0.0 0.0; 1.4 1.05; 3.5 2.59; 7.0 4.95; 10.5 7.19; 14.0 9.16; 17.5 10.8; 21.0 12.2; 24.5 12.9; 28.0 12.7; 31.5 12.4", "path_RPBE_strain_percent_and_stress_GPa": "0.0 0.0; 1.4 0.93; 3.5 2.29; 7.0 4.38; 10.5 6.35; 14.0 8.09; 17.5 9.54; 21.0 10.8; 24.5 11.1; 28.0 10.8", "at_the_highest_stress_r2SCAN": {"space_group": "P-1 (2)", "stresses_xx_yy_zz_yz_xz_xy_GPa_tension_positive": [0.02, 0.01, 0.02, 0.0, 14.1, 0.0], "bonds_in_the_cell_with_their_lengths_unstrained_and_here_ang": ["2 Pd–Al: 2.56 to 2.92", "2 Pd–Al: 2.64 to 3.00", "1 Al–Al: 2.86 to 3.10", "2 Al–Al: 3.04 to 3.21", "1 Pd–Pd: 2.92 to 3.06", "2 Al–Al: 3.04 to 3.17", "1 Pd–Pd: 2.92 to 3.01", "7 more sets", "1 Al–Al: 2.86 to 2.76", "2 Pd–Al: 2.64 to 2.51", "2 Pd–Al: 2.56 to 2.38"], "structure": {"cell_ang": [[-1.395, -2.063, 2.979], [4.403, 0.0, 0.0], [0.684, 4.159, 2.979]], "atoms_ang": ["Pd 2.529 -0.053 1.469", "Pd 1.163 2.148 4.489", "Al 0.000 0.000 0.000", "Al 3.060 2.003 2.851", "Al 0.632 0.092 3.107"]}}, "run_times": ["r²SCAN relaxation of the crystal, in VASP (5 atoms): 465 s on 32 vCPUs (Intel Xeon).", "r²SCAN relaxations along the path, in VASP, 4 runs (5 atoms): 561 to 2,697 s each on 32 vCPUs (AMD EPYC, Intel Xeon).", "r²SCAN single point at the peak, and a trial of moments, in VASP (5 atoms): 547 s on 32 vCPUs (Intel Xeon).", "r²SCAN phonons and stiffness of the unstrained crystal, in VASP (30 atoms): 3,166 s on 32 vCPUs (AMD EPYC).", "r²SCAN phonons and stiffness of the strained crystal, in VASP, 3 runs (20 atoms): 4,872 to 6,223 s each on 32 vCPUs (AMD EPYC).", "PBEsol relaxation of the crystal, in VASP (5 atoms): 77 s on 32 vCPUs (Intel Xeon).", "PBEsol relaxations along the path, in VASP (5 atoms): 1,167 s on 32 vCPUs (AMD EPYC).", "RPBE relaxation of the crystal, in VASP (5 atoms): 69 s on 32 vCPUs (AMD EPYC).", "RPBE relaxations along the path, in VASP (5 atoms): 1,375 s on 32 vCPUs (AMD EPYC)."]}